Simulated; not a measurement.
{"formula": "NaV5Se8", "space_group": "Cm", "property": "a calculation that gave no result", "of": {"calculation": "a fit to the energies of spin orders", "settings": {"transition": "Curie"}}, "method": {"name": "a fit to the energies of spin orders, for the crystal as relaxed in r²SCAN", "program": "The DFT code for the ground state"}, "notes": ["The remaining notes are on the crystal's structure and ground state.", "r²SCAN can choose the wrong magnetic order, or give one to a crystal that really has none."], "caution": "The crystal's structure or ground state is in some doubt; see the notes after the results.", "structure": {"cell": {"a": 18.934, "b": 3.66, "c": 8.848, "beta": 106.43}, "sites": [["Na", "2a", 0, 0, 0], ["V", "2a", 0.1284, 0, 0.465], ["V", "2a", 0.1811, 0, 0.8384], ["V", "2a", 0.4628, 0, 0.5018], ["V", "2a", 0.7581, 0, 0.138], ["V", "2a", 0.8268, 0, 0.5251], ["Se", "2a", 0.0476, 0, 0.6464], ["Se", "2a", 0.2373, 0, 0.3393], ["Se", "2a", 0.3075, 0, 0.0021], ["Se", "2a", 0.395, 0, 0.7042], ["Se", "2a", 0.5494, 0, 0.3046], ["Se", "2a", 0.6318, 0, 0.9805], ["Se", "2a", 0.713, 0, 0.65], ["Se", "2a", 0.8946, 0, 0.3269]], "relaxed_in": "r²SCAN", "starting_structure": "a guess, made by putting other elements into another crystal's structure, and relaxing or resizing it with learned potentials"}, "ground_state": {"method": "r²SCAN", "program": "dft", "energy_above_hull_meV_per_atom": 19, "magnetic_order": "ferromagnetic"}, "notes_on_the_results": {"notes": ["The calculation in r²SCAN gave no ordering temperature. The couplings were to be fitted to the energies of collinear orders. 14 runs were made, in cells of up to 28 atoms, of which 2 are left out, for moments that changed their sizes or directions. The k-meshes have 36 to 80 points. That leaves too few to fix the couplings, so there are no values. Spins that turn over or change size with their order don't follow a Heisenberg model.", "The remaining notes are on the crystal's structure and ground state.", "The crystal's relaxation began in space group C2/m with 14 atoms in the primitive cell, and didn't keep that symmetry.", "Calculated moments can open a gap as narrow as this crystal's in one that is really a metal, as r²SCAN's do in TaSe₂, though a real gap may also be wider."]}, "run_times": {"this_calculation": ["r²SCAN single point, 14 runs (spin-polarised): from 13 s (14 atoms, 80 k-points) to 3.1 min (28 atoms, 36 k-points) on 16 vCPUs, summing to 12 min."]}}